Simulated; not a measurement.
{"property": "nucleation of a metal on a surface: a small cluster, flat against heaped", "metal": "Bi", "atoms": 5, "substrate": "β-Si₃N₄(10-10) with 4.5 NH₂ and 4.5 NH per nm²", "series": ["Bi clusters on β-Si₃N₄(10-10) with 4.5 NH₂ and 4.5 NH per nm², by the number of atoms", "Clusters of 5 atoms on β-Si₃N₄(10-10) with 4.5 NH₂ and 4.5 NH per nm², by the metal", "Clusters of 5 Bi atoms, by the substrate"], "slab": "The slab was cut from the bulk crystal, with six planes of Si. Its lowest layers are held at the bulk's places, and their cut bonds are capped with H. Its top was annealed with the learned potential PET-MAD-S 1.6, and r²SCAN+rVV10 then chose among several forms. Its cell has 120 atoms.", "method": "Plane-wave PAW DFT, with a dipole correction, a 2×2 k-mesh and 0.03 eV of Gaussian smearing, from which the energies are extrapolated to none. r²SCAN+rVV10 (cutoff 510 eV) chose the structures. PBEsol (510 eV) and rev-vdW-DF2 (510 eV) relaxed those again wherever they give a value, with no wider search. All are on r²SCAN+rVV10's lattice. In the DFT code each final energy had a search for lower electronic states with collinear spins, which doesn't try every magnetic order. There is no spin–orbit, zero-point or thermal term, and no vibrations were calculated. The free atom is in each method's lowest state, which needn't be the real atom's.", "search": "The learned potentials PET-MAD-S v1.6.0 and PET-OMat-S v1.0.0 (with D3) and a third one relaxed 490 random, grown and altered starts, and any that split or came within 4.3 Å of its periodic image was dropped. r²SCAN+rVV10 at 450 eV on a 1×1 k-mesh shifted off Γ began to relax 17 of their low structures, and went on with 5, of which 3 had the full settings. A potential also chose some of the relaxations' steps, but every structure here ends on DFT's own forces (at most 0.06 eV/Å, or 0.08 in the other relaxed methods).", "definitions": "A cluster is heaped if an atom sits on top of others, or stands over 1.2 Å above one and clearly further from the slab, so an upright one counts. Any other is called flat, and can be tilted, puckered or even three-dimensional. Either may be a saddle. One under which a bond of the slab has parted counts apart, as reacted. Reactions, alloying and defects weren't searched for. But for their difference, the energies are of the lower of flat and heaped, and a positive binding is a gain.", "known_errors": "This method missed our own marks against measurements. In r²SCAN+rVV10, dimers' binding on metals had a median error of 47% (0.09 eV; always guessing the measured median gives 34%), too strong in 6 of 14, with the right sign in 10 of 11 changes over 0.1 eV. Lone atoms' binding, nearly all on metals, had a median error of 26% (0.53 eV; always guessing the measured median gives 15%), too strong in 21 of 26, with the right sign in 48 of 62 changes over 0.1 eV. Whether the flat cluster of six is the lower gave the observed wetting in 50 of 59 pairs, and wrongly said 'wets' in 9 and 'does not wet' in 0, while guessing that metals alone are wetted gets 50. No nitride, silica or passivated face was among these. A search of twice the effort from another seed, on 25 random pairs of this sort, ended over 0.1 eV lower for 8 of 129 structures and as much higher for 1 (by at most 1.2 eV, or 11% of that one's binding against free atoms). It found 6 forms that the first hadn't, and missed 3. With a denser mesh (and a metal one layer thicker) or a wider sheet, the binding per atom of 12 clusters of four against free atoms moved by at most 0.09 eV (2%). Heaped less flat moved by at most 0.11 eV (10% of its mean size), but for one case whose new search missed the lowest heap, by 2.0 eV.", "energies_eV": {"heaped less flat, for the whole cluster (positive if flat is lower)": {"r²SCAN+rVV10": -1.25, "PBEsol": -1.16, "rev-vdW-DF2": -1.1}, "binding per atom, against lone adatoms": {"r²SCAN+rVV10": 1.69, "PBEsol": 2.17, "rev-vdW-DF2": 1.93}, "binding of the last atom, against a lone adatom": {"r²SCAN+rVV10": 1.11, "PBEsol": 1.53, "rev-vdW-DF2": 1.3}, "binding per atom, against free atoms": {"r²SCAN+rVV10": 2.02, "PBEsol": 2.32, "rev-vdW-DF2": 2.26}, "binding against two clusters, of 3 and 2 atoms": {"r²SCAN+rVV10": 1.53, "PBEsol": 1.58, "rev-vdW-DF2": 1.35}}, "agreement_on_the_sign": {"heaped less flat, for the whole cluster (positive if flat is lower)": "all 3 methods agree", "binding per atom, against lone adatoms": "all 3 methods agree"}, "structures_in_r²SCAN+rVV10": {"surface_cell_ang": [[11.56, 0.0], [-1.57, 11.45]], "flat": {"shape": "planar", "raised_atoms": 0, "distances_between_neighbours_ang": [2.82, 2.84, 2.88, 2.89, 2.95], "each_atom's_nearest_in_the_slab_ang": ["H 3.17, H 3.41", "H 3.20", "H 3.03, H 3.10, N 3.24", "H 3.09, H 3.11, H 3.45", "H 3.06, H 3.10, N 3.20, H 3.48"], "heights_over_the_clean_slab's_highest_atom_but_H_ang": [2.64, 2.61, 2.47, 3.18, 2.54], "largest_move_of_a_slab_atom_but_H_ang": 0.09, "bader_charge_e": 0.03, "atoms'_Hirshfeld_moments_muB": [-0.2, -0.2, 0.4, 0.5, 0.4], "moment_of_the_cell_muB": 1.0, "highest_filled_and_lowest_empty_level_on_the_mesh_from_the_vacuum_eV": [-5.06, -4.24], "binding_within_the_cluster_lifted_off_and_frozen_eV": 8.02, "binding_of_that_frozen_cluster_to_the_slab_eV": 0.81, "distance_to_its_periodic_image_ang": 6.9, "atoms_from_its_middle_ang": ["Bi 1.18 -2.19 -0.05", "Bi -2.24 1.09 -0.08", "Bi 2.40 0.35 -0.22", "Bi -1.61 -1.66 0.49", "Bi 0.27 2.40 -0.15"], "nearest_slab_atoms_ang": ["H 4.63 0.50 -2.27", "H 0.24 4.51 -2.36", "H -0.99 -3.10 -2.16", "H 2.45 2.62 -2.34", "H -3.16 -1.16 -2.16", "N 1.15 4.15 -2.68", "N 3.33 2.24 -2.69", "H 1.16 -4.86 -2.16", "H -2.60 -3.38 -2.32", "H 1.85 4.71 -2.21", "H 4.09 2.70 -2.20"]}, "heaped": {"shape": "three-dimensional", "raised_atoms": 2, "distances_between_neighbours_ang": [2.99, 2.99, 2.99, 3.01, 3.02, 3.03, 3.04], "each_atom's_nearest_in_the_slab_ang": ["H 3.12, H 3.18, H 3.27, H 3.50", "H 4.41", "H 3.02, H 3.12, H 3.30, H 3.31, N 3.45", "H 3.61", "H 3.15, H 3.30"], "heights_over_the_clean_slab's_highest_atom_but_H_ang": [1.32, 4.06, 1.12, 3.54, 2.98], "largest_move_of_a_slab_atom_but_H_ang": 0.03, "bader_charge_e": 0.08, "atoms'_Hirshfeld_moments_muB": [-0.1, -0.1, 0.1, 0.9, 0.1], "moment_of_the_cell_muB": 1.0, "highest_filled_and_lowest_empty_level_on_the_mesh_from_the_vacuum_eV": [-4.47, -3.13], "binding_within_the_cluster_lifted_off_and_frozen_eV": 9.17, "binding_of_that_frozen_cluster_to_the_slab_eV": 0.91, "distance_to_its_periodic_image_ang": 7.8, "atoms_from_its_middle_ang": ["Bi 0.89 -1.23 -1.28", "Bi -0.43 1.28 1.45", "Bi -1.10 1.02 -1.48", "Bi 2.30 0.19 0.94", "Bi -1.66 -1.26 0.37"], "nearest_slab_atoms_ang": ["H -2.71 1.51 -4.00", "H -0.37 -0.50 -4.11", "H 1.75 -2.36 -4.06", "H -3.63 -1.49 -2.07", "H -1.38 -3.45 -2.08", "H 1.97 1.97 -2.18", "H -0.17 4.11 -2.20", "N 0.69 3.74 -2.59"]}}, "lone_adatom": {"binding_against_the_free_atom_eV": {"r²SCAN+rVV10": 0.32, "PBEsol": 0.15, "rev-vdW-DF2": 0.34}, "in_r²SCAN+rVV10": {"each_atom's_nearest_in_the_slab_ang": ["H 3.07, H 3.14, H 3.39, H 3.45"], "heights_over_the_clean_slab's_highest_atom_but_H_ang": [1.25], "largest_move_of_a_slab_atom_but_H_ang": 0.01, "bader_charge_e": 0.03, "atoms'_Hirshfeld_moments_muB": [2.7], "moment_of_the_cell_muB": 3.0, "highest_filled_and_lowest_empty_level_on_the_mesh_from_the_vacuum_eV": [-4.88, -2.83]}}, "free_atom's_unpaired_electrons": {"r²SCAN+rVV10": 3.0, "PBEsol": 3.0, "rev-vdW-DF2": 3.0, "HSE06+D3(BJ)": 3.0}, "clean_slab_in_r²SCAN+rVV10": {"band_edges_from_the_vacuum_on_a_2x2_mesh_through_Gamma_eV": [-4.8, -0.71]}, "other_runs": "Those of the lone adatom, the clean slab and the other references are in this pair's record of two atoms, and each smaller cluster's in its own.", "run_times": ["relaxations with a learned potential, and not DFT, 4 runs (125 atoms): 3 to 29 s each on one shared H100.", "search for a cluster's structures on the learned potential PET-MAD-S v1.6.0 (125 atoms): 1,911 s on 8 vCPUs (AMD EPYC).", "search for a cluster's structures on the learned potential PET-OMat-S v1.0.0 (125 atoms): 851 s on 8 vCPUs (Intel Xeon).", "r²SCAN+rVV10 points of a first look at a cluster (first steps chosen on PET-MAD-S v1.6.0, corrected to them), in the DFT code, 7 runs (125 atoms): 21 to 23 s each on one H100.", "r²SCAN+rVV10 points of a first look at a cluster (first steps chosen on PET-OMat-S v1.0.0, corrected to them), in the DFT code, 5 runs (125 atoms): 21 to 22 s each on one H100.", "r²SCAN+rVV10 points of a first look at a cluster, in the DFT code, 5 runs (125 atoms): 11 to 13 s each on one H100.", "r²SCAN+rVV10 points that relax a cluster (first steps chosen on PET-MAD-S v1.6.0, corrected to them), in the DFT code, 2 runs (125 atoms): 19 to 24 s each on one H100.", "r²SCAN+rVV10 points that relax a cluster, in the DFT code, 3 runs (125 atoms): 15 to 16 s each on one H100.", "r²SCAN+rVV10 points that relax a cluster, with the search for lower states (first steps chosen on PET-MAD-S v1.6.0, corrected to them), in the DFT code (125 atoms): 34 s on one H100.", "r²SCAN+rVV10 points that relax a cluster, with the search for lower states, in the DFT code, 2 runs (125 atoms): 19 s each on one H100.", "PBEsol points that relax a cluster, with the search for lower states (first steps chosen on PET-MAD-S v1.6.0, corrected to them), in the DFT code (125 atoms): 60 s on one H100.", "rev-vdW-DF2 points that relax a cluster, with the search for lower states (first steps chosen on PET-MAD-S v1.6.0, corrected to them), in the DFT code (125 atoms): 45 s on one H100.", "r²SCAN+rVV10 single points of a cluster lifted off its slab, with the search for lower states, in the DFT code, 2 runs (5 atoms): 10 to 15 s each on one H100.", "PBEsol points that relax a cluster, with the search for lower states, in the DFT code (125 atoms): 22 s on one H100.", "rev-vdW-DF2 points that relax a cluster, with the search for lower states, in the DFT code (125 atoms): 22 s on one H100."]}